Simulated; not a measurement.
{"series": "Local modes of Mo_In–N_O in bixbyite In₂O₃, by charge", "what_changes": "the charge", "about": "These values are gathered from the members' own records, and the series may have further members that aren't given here. A pair of members is compared in the methods that have both. The methods disagree on it if two put it in opposite orders, each by more than any stated margin, and it's otherwise too close to tell if one is within that margin. Signs are counted likewise. A percentage is null where the mean size is within the margin. Agreement between methods doesn't show that they're right.", "quantities": [{"quantity": "the harmonic wavenumber of the highest local vibrational mode of the defect's light atoms and their neighbours, in cm⁻¹", "methods_and_checks": ["Plane-wave PAW DFT in VASP, by finite displacements, in cells of 64 to 224 sites. Each method relaxes the defect itself, on one fixed lattice. A mode counts as local only outside the host's phonon bands, so a defect with none may still vibrate faster than one whose mode lies in a gap between them. Another method's value is for the mode that is highest in r²SCAN, though it may not be that method's own highest. It's r²SCAN's value times their ratio, which may be from a smaller cell or fewer k-points. A small v is a vacancy. For modes of heavier atoms, r²SCAN passed a check against 45 measured lines in semiconductors, with none in an oxide. It found no mode for one. Its harmonic values of the rest were 2.0% off on average and 9% at worst, and its changes between defects in one host were 8% off, with the right sign in 269 of the 270 that were over 3%. HSE06 was about 2% off, and PBEsol and RPBE 3 to 4% too low."], "members": [{"member": "+1", "note": "In r²SCAN it lies 38% above the host's phonon bands. The light atom with the largest share is N (85%), which is nearest to Mo at 1.78 Å and In at 2.24 Å.", "r²SCAN": 867.0, "HSE06": 912.0, "RPBE": 833.0}, {"member": "+2", "note": "In r²SCAN it lies 46% above the host's phonon bands. The light atom with the largest share is N (84%), which is nearest to Mo at 1.75 Å and In at 2.36 Å.", "r²SCAN": 920.0, "HSE06": 963.0, "PBEsol": 889.0, "RPBE": 901.0}], "agreement": {"margin": 10.0, "all methods": {"on_each_member's_sign": {"agree": 2, "disagree": 0}, "on_each_pair's_order": {"agree": 1, "disagree": 0}}, "HSE06 against r²SCAN": {"on_each_member's_sign": {"agree": 2, "disagree": 0}, "on_each_pair's_order": {"agree": 1, "disagree": 0}, "mean_difference": 44.0, "mean_absolute_difference_as_percent_of_the_mean_size": 4.9, "mean_absolute_difference_in_changes_between_members_as_percent_of_their_mean_size": 3.8}, "RPBE against r²SCAN": {"on_each_member's_sign": {"agree": 2, "disagree": 0}, "on_each_pair's_order": {"agree": 1, "disagree": 0}, "mean_difference": -26.5, "mean_absolute_difference_as_percent_of_the_mean_size": 3.0, "mean_absolute_difference_in_changes_between_members_as_percent_of_their_mean_size": 28.3}}}]}